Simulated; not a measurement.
{"material": "P4/mmm PdHg(101) on Pbcn MgNb₂O₆(110)", "family": "metals on semiconductors and insulators", "design": {"substrate": "MgNb2O6", "film": "PdHg", "fit": 1}, "method": "One abrupt interface between two stoichiometric slabs in vacuum, at 0 K, with the film strained to the substrate. Indices are on the axes of each space group's standard setting. Each crystal was relaxed beforehand in r²SCAN+rVV10 in VASP. The learned potential PET-MAD ranked its faces and endings, and with D3 chose the arrangement, and but for magnetic metals and some other magnets set the film's thinning and inner displacements and each slab's far face, which DFT holds as they are. r²SCAN+rVV10 in our DFT code (PAW, 480 eV, dipole correction) relaxed up to 6 Å on each side of the interface, and the same atoms of each slab alone, for up to three pairs of endings. The values are those of the pair with the highest work of separation less the cost of its two cuts, which is the potential's less what the bare slabs gain in DFT. Band edges are those of the unstrained bulk crystals in HSE06, plus any spin–orbit shift from r²SCAN in VASP, lined up by the atoms' potentials in each slab's middle, and followed to the interface along any field there.", "check_against_measurements": {"summary": "The barriers were compared with published measurements on 249 pairs, whatever face was measured and with a pair's two barriers related by its measured gap, and were 0.45 eV off for electrons and 0.53 for holes (root mean square), with the largest misses on wide gaps. Their differences between two substrates under one metal beat predicting none, though for electrons only narrowly without the gaps of over 5 eV, but those between two metals on one substrate didn't: they were 0.44 eV off against 0.38, though 70% of those measured at 0.2 eV or more had the right sign. The works were compared with those of 62 pairs, mostly from liquid drops on ceramics or glass and then raised by 28% (the median by which the solid metals' calculated surface energies exceed their liquids' measured surface tensions), and were 0.76 J/m² too high on average, most of all on nitrides, SiC and diamond, and their differences were worse than predicting none (1.04 against 0.54 J/m²). The dipole is unchecked. Where two metals' barriers were calculated to differ by 0.65 eV or more, the measured difference was typically a third of that, so a ranking of metals is the calculation's, and may not hold in real contacts. The 25 electron barriers that were calculated at 0.6 eV or less, with 1.5 eV or more for holes, were 0.5 eV too low on average. About a fifth of the library was added after this comparison: most of its magnets, ordered alloys and semimetals, every crystal of over 24 atoms, and those with Pr, Nd or a noble gas. Eleven electron barriers with those metals, seven of them Cr's, were then 0.77 eV off, or 0.43 without Cr on BN, which was 2.2 eV too low. Three more were stopped unfinished.", "properties": {"electron barrier": {"bar": "missed, with an error in a change of substrate of 0.63 eV, against a bar of 0.40 and 1.31 for predicting no change", "least_change_taken_as_resolved": "0.65 eV"}, "hole barrier": {"bar": "missed, with an error in a change of substrate of 0.80 eV, against a bar of 0.40 and 1.71 for predicting no change", "least_change_taken_as_resolved": "0.8 eV"}}, "failed": {"a barrier's change between two metals on one substrate": "an error of 0.44 eV, against a bar of 0.40 and 0.38 for predicting no change", "work of separation": "an error in a change of 1.04 J/m², against a bar of 0.45 and 0.54 for predicting no change"}}, "known_limit": "Against measurements of liquid metals on crystals with a gap, this method's works of separation did worse than predicting no change. They are those of ideal, clean faces, and can be many times the measured ones, above all on diamond, SiC and nitrides.", "warnings": ["Only those faces of MgNb₂O₆ that have small cells were tried, so it may have one of lower energy.", "Nothing tests how far the two crystals would react in time, or whether this interface could be grown. Other faces, endings or oxygen contents can give very different values."], "substrate": {"formula": "MgNb2O6", "space_group": "Pbcn", "lattice_lengths_A": [14.157, 5.684, 5.014], "face": "(110)", "cells_in_the_ending": 1, "outer_planes_before_relaxing": "O₂, Mg₂Nb₂O₂ at 0.6 Å, O₂ at 0.8 Å, O₂ at 1.4 Å", "on_the_relaxed_bare_face": "each element's outermost atom lies at a depth of 0.0 Å for O, 0.9 Å for Nb and 1.0 Å for Mg", "hse06_gap_eV": 5.18, "r2scan_rvv10_gap_without_spin_orbit_coupling_eV": 4.09, "spin_orbit_coupling_included": true, "bare_ionisation_energy_eV": 8.33, "bare_electron_affinity_eV": 3.14}, "film": {"formula": "PdHg", "space_group": "P4/mmm", "lattice_lengths_A": [3.03, 3.03, 3.791], "face": "(101)", "cells_in_the_ending": 1, "outer_planes_before_relaxing": "PdHg, PdHg at 2.4 Å", "on_the_relaxed_bare_face": "each element's outermost atom lies at a depth of 0.0 Å for Hg and 0.3 Å for Pd", "note": "The lattice lengths are the unstrained crystal's, and the bare levels the strained film's.", "bare_work_function_eV": 4.68}, "fit": "5 cells of PdHg(101) on 1 of MgNb₂O₆(110), with [10-1] along [001], in 76.5 Å² and 194 atoms; the film is strained by +3.3% and +0.7% in the plane and −1.7% along its normal", "values": {"electron_barrier_eV": 1.7, "hole_barrier_eV": 3.48, "work_of_separation_J_per_m2": 0.65, "shortest_distance_across_A": 2.17, "interface_dipole_eV": -0.17}, "standard_errors": {}, "definitions": {"electron_barrier_eV": "The substrate's conduction edge less the Fermi level.", "hole_barrier_eV": "The Fermi level less the substrate's valence edge.", "work_of_separation_J_per_m2": "The energy to part the interface into two relaxed slabs, with the film still strained.", "shortest_distance_across_A": "The shortest distance between an atom of the substrate and one of the film.", "interface_dipole_eV": "How far joining raises the film's levels against the substrate's, from where a common vacuum level puts them."}, "search": ["the learned potential PET-MAD, with D3's dispersion, relaxed 32 placings, and has a work of separation of 0.71 J/m² for this one", "MgNb₂O₆ ends, before relaxing and in one cell of its face, in O₂, Mg₂Nb₂O₂ at 0.6 Å, O₂ at 0.8 Å, O₂ at 1.4 Å", "PdHg ends, before relaxing and in one cell of its face, in PdHg, PdHg at 2.4 Å", "PdHg's (101) is (111) on the fcc-like axes that are often used for it"], "other_endings": [], "bonding": "shortest distance across 2.17 Å (Pd–O, the film's atom first); contacts within 1.17 times their covalent radii and 0.7 Å of both atoms' shortest: Pd–O 1.3 per nm² at 2.17 Å, Pd–Nb 2.6 per nm² at 2.69–2.95 Å, Hg–Nb 1.3 per nm² at 3.20 Å", "structure": {"cell_A": [[5.014, 0.0, 0.0], [0.0, 15.255, 0.0], [0.0, 0.0, 46.08]], "symbols": "O O O O Nb Nb Mg Mg O O O O O O Nb Nb O O O O Nb Nb O O O O O O Mg Mg Nb Nb O O O O O O O O Nb Nb Mg Mg O O O O O O Nb Nb O O O O Nb Nb O O O O O O Mg Mg Nb Nb O O O O O O O O Nb Nb Mg Mg O O O O O O Nb Nb O O O O Nb Nb O O O O O O Mg Mg Nb Nb O O O O O O O O Nb Nb Mg Mg O O O O O O Nb Nb O O O O Nb Nb O O O O O O Mg Mg Nb Nb O O O O Pd Hg Pd Hg Pd Hg Pd Hg Pd Hg Pd Hg Pd Hg Pd Hg Pd Hg Pd Hg Pd Hg Pd Hg Pd Hg Pd Hg Pd Hg Pd Hg Pd Hg Pd Hg Pd Hg Pd Hg Pd Hg Pd Hg Pd Hg Pd Hg Pd Hg", "substrate_atoms": 144, "positions_from_the_learned_potential_A": [[2.72, 7.2, 7.02], [4.8, 14.83, 7.03], [2.23, 4.47, 7.78], [0.28, 12.09, 7.78], [3.44, 5.85, 7.97], [4.08, 13.48, 7.97], [1.29, 0.38, 8.0], [1.21, 8.01, 8.0], [2.84, 1.59, 7.9], [4.68, 9.22, 7.9], [0.29, 6.28, 8.31], [2.21, 13.91, 8.31], [2.96, 11.53, 8.86], [4.57, 3.9, 8.87], [3.64, 2.23, 9.35], [3.88, 9.86, 9.35], [0.3, 1.3, 9.47], [2.21, 8.93, 9.47], [4.78, 13.77, 9.68], [2.74, 6.15, 9.68], [1.39, 12.43, 9.56], [1.12, 4.81, 9.56], [2.07, 3.26, 10.22], [0.43, 10.89, 10.22], [4.73, 8.42, 10.56], [2.79, 0.79, 10.56], [2.07, 13.18, 11.08], [0.44, 5.56, 11.08], [3.74, 14.34, 11.35], [3.78, 6.72, 11.35], [1.31, 9.14, 11.38], [1.2, 1.51, 11.38], [2.94, 10.35, 11.48], [4.58, 2.72, 11.48], [2.08, 7.65, 12.03], [0.43, 0.02, 12.03], [2.96, 5.08, 12.37], [4.56, 12.71, 12.37], [2.1, 2.35, 12.88], [0.4, 9.98, 12.88], [3.75, 3.59, 13.0], [3.77, 11.22, 13.0], [1.25, 13.63, 13.05], [1.25, 6.0, 13.05], [2.95, 14.78, 13.19], [4.57, 7.15, 13.19], [0.36, 4.27, 13.76], [2.15, 11.9, 13.76], [2.91, 9.45, 14.18], [4.61, 1.83, 14.18], [3.75, 0.15, 14.68], [3.77, 7.78, 14.68], [0.36, 14.39, 14.76], [2.15, 6.77, 14.76], [4.65, 11.45, 14.87], [2.87, 3.82, 14.87], [1.26, 10.44, 14.95], [1.24, 2.81, 14.95], [2.1, 1.14, 15.45], [0.4, 8.76, 15.45], [4.65, 6.32, 15.87], [2.87, 13.95, 15.87], [2.07, 11.06, 16.44], [0.44, 3.44, 16.44], [3.76, 12.21, 16.58], [3.76, 4.59, 16.58], [1.26, 7.0, 16.63], [1.24, 14.63, 16.63], [2.91, 8.24, 16.75], [4.61, 0.61, 16.75], [2.07, 5.52, 17.27], [0.44, 13.14, 17.27], [2.95, 2.96, 17.63], [4.57, 10.58, 17.63], [2.1, 0.23, 18.15], [0.4, 7.86, 18.15], [3.75, 1.47, 18.28], [3.77, 9.1, 18.28], [1.25, 11.51, 18.32], [1.25, 3.89, 18.32], [2.95, 12.66, 18.47], [4.57, 5.04, 18.47], [0.36, 2.15, 19.03], [2.15, 9.78, 19.03], [2.91, 7.34, 19.45], [4.61, 14.96, 19.45], [3.75, 13.29, 19.96], [3.77, 5.66, 19.96], [0.36, 12.28, 20.03], [2.15, 4.65, 20.03], [4.65, 9.33, 20.15], [2.87, 1.71, 20.15], [1.26, 8.32, 20.22], [1.24, 0.69, 20.22], [2.1, 14.27, 20.73], [0.4, 6.65, 20.73], [4.65, 4.2, 21.15], [2.87, 11.83, 21.15], [2.07, 8.95, 21.71], [0.44, 1.32, 21.71], [3.76, 10.1, 21.86], [3.76, 2.47, 21.86], [1.26, 4.88, 21.9], [1.24, 12.51, 21.9], [2.91, 6.12, 22.03], [4.61, 13.75, 22.03], [2.07, 3.41, 22.55], [0.44, 11.04, 22.57], [2.92, 0.84, 22.89], [4.6, 8.49, 22.88], [2.05, 13.39, 23.45], [0.46, 5.77, 23.43], [3.68, 14.58, 23.49], [3.84, 6.97, 23.48], [1.26, 9.4, 23.61], [1.24, 1.77, 23.6], [2.91, 10.6, 23.81], [4.6, 2.95, 23.77], [0.2, 0.09, 24.43], [2.33, 7.75, 24.43], [2.97, 5.27, 24.68], [4.55, 12.89, 24.74], [3.61, 11.3, 25.32], [3.85, 3.65, 25.26], [0.2, 10.1, 25.31], [2.26, 2.49, 25.26], [4.8, 7.21, 25.34], [2.74, 14.82, 25.38], [1.39, 6.22, 25.57], [1.11, 13.88, 25.6], [2.02, 12.25, 26.12], [0.45, 4.62, 26.09], [4.78, 2.25, 26.46], [2.71, 9.88, 26.53], [2.19, 6.9, 27.02], [0.33, 14.55, 27.09], [3.61, 8.18, 26.5], [3.88, 0.55, 26.58], [1.5, 2.82, 27.13], [0.92, 10.38, 27.15], [2.86, 4.1, 27.14], [4.64, 11.71, 27.26], [2.36, 1.28, 27.64], [0.08, 8.83, 27.67], [2.64, 11.98, 38.81], [0.07, 13.5, 39.06], [4.64, 11.98, 36.6], [2.09, 13.5, 36.58], [1.58, 11.98, 34.29], [4.09, 13.5, 34.29], [3.55, 11.98, 31.99], [1.07, 13.47, 31.96], [0.53, 11.93, 29.63], [3.1, 13.5, 29.53], [2.64, 15.03, 38.81], [0.07, 1.3, 39.06], [4.64, 15.03, 36.6], [2.09, 1.3, 36.58], [1.58, 15.03, 34.29], [4.09, 1.3, 34.29], [3.58, 14.98, 32.0], [1.12, 1.26, 31.94], [0.61, 14.91, 29.66], [3.38, 1.32, 29.76], [2.64, 2.82, 38.81], [0.07, 4.35, 39.06], [4.64, 2.82, 36.6], [2.09, 4.35, 36.58], [1.58, 2.82, 34.29], [4.09, 4.35, 34.29], [3.56, 2.85, 32.03], [1.11, 4.36, 32.03], [0.69, 2.94, 29.73], [3.26, 4.38, 29.56], [2.64, 5.87, 38.81], [0.07, 7.4, 39.06], [4.64, 5.88, 36.6], [2.09, 7.4, 36.58], [1.58, 5.88, 34.29], [4.09, 7.4, 34.29], [3.56, 5.86, 31.99], [1.05, 7.43, 32.01], [0.63, 5.85, 29.78], [3.11, 7.35, 29.66], [2.64, 8.93, 38.81], [0.07, 10.45, 39.06], [4.64, 8.93, 36.6], [2.09, 10.45, 36.58], [1.58, 8.93, 34.29], [4.09, 10.45, 34.29], [3.51, 8.95, 32.0], [1.03, 10.47, 31.99], [0.5, 8.95, 29.78], [3.01, 10.48, 29.6]], "relaxed_positions_A": [[2.72, 7.2, 7.02], [4.8, 14.83, 7.03], [2.23, 4.47, 7.78], [0.28, 12.09, 7.78], [3.44, 5.85, 7.97], [4.08, 13.48, 7.97], [1.29, 0.38, 8.0], [1.21, 8.01, 8.0], [2.84, 1.59, 7.9], [4.68, 9.22, 7.9], [0.29, 6.28, 8.31], [2.21, 13.91, 8.31], [2.96, 11.53, 8.86], [4.57, 3.9, 8.87], [3.64, 2.23, 9.35], [3.88, 9.86, 9.35], [0.3, 1.3, 9.47], [2.21, 8.93, 9.47], [4.78, 13.77, 9.68], [2.74, 6.15, 9.68], [1.39, 12.43, 9.56], [1.12, 4.81, 9.56], [2.07, 3.26, 10.22], [0.43, 10.89, 10.22], [4.73, 8.42, 10.56], [2.79, 0.79, 10.56], [2.07, 13.18, 11.08], [0.44, 5.56, 11.08], [3.74, 14.34, 11.35], [3.78, 6.72, 11.35], [1.31, 9.14, 11.38], [1.2, 1.51, 11.38], [2.94, 10.35, 11.48], [4.58, 2.72, 11.48], [2.08, 7.65, 12.03], [0.43, 0.02, 12.03], [2.96, 5.08, 12.37], [4.56, 12.71, 12.37], [2.1, 2.35, 12.88], [0.4, 9.98, 12.88], [3.75, 3.59, 13.0], [3.77, 11.22, 13.0], [1.25, 13.63, 13.05], [1.25, 6.0, 13.05], [2.95, 14.78, 13.19], [4.57, 7.15, 13.19], [0.36, 4.27, 13.76], [2.15, 11.9, 13.76], [2.91, 9.45, 14.18], [4.61, 1.83, 14.18], [3.75, 0.15, 14.68], [3.77, 7.78, 14.68], [0.36, 14.39, 14.76], [2.15, 6.77, 14.76], [4.65, 11.45, 14.87], [2.87, 3.82, 14.87], [1.26, 10.44, 14.95], [1.24, 2.81, 14.95], [2.1, 1.14, 15.45], [0.4, 8.76, 15.45], [4.65, 6.32, 15.87], [2.87, 13.95, 15.87], [2.07, 11.06, 16.44], [0.44, 3.44, 16.44], [3.76, 12.21, 16.58], [3.76, 4.59, 16.58], [1.26, 7.0, 16.63], [1.24, 14.63, 16.63], [2.91, 8.24, 16.75], [4.61, 0.61, 16.75], [2.07, 5.52, 17.27], [0.44, 13.14, 17.27], [2.95, 2.96, 17.63], [4.57, 10.58, 17.63], [2.1, 0.23, 18.15], [0.4, 7.86, 18.15], [3.75, 1.47, 18.28], [3.77, 9.1, 18.28], [1.25, 11.51, 18.32], [1.25, 3.89, 18.32], [2.95, 12.66, 18.47], [4.57, 5.04, 18.47], [0.36, 2.15, 19.03], [2.15, 9.78, 19.03], [2.91, 7.34, 19.45], [4.61, 14.96, 19.45], [3.75, 13.29, 19.96], [3.77, 5.66, 19.96], [0.36, 12.28, 20.03], [2.15, 4.65, 20.03], [4.65, 9.33, 20.15], [2.87, 1.71, 20.15], [1.26, 8.32, 20.22], [1.24, 0.69, 20.22], [2.1, 14.27, 20.73], [0.4, 6.65, 20.73], [4.65, 4.2, 21.15], [2.87, 11.83, 21.15], [2.07, 8.95, 21.71], [0.44, 1.32, 21.71], [3.76, 10.1, 21.86], [3.76, 2.47, 21.86], [1.26, 4.88, 21.9], [1.24, 12.51, 21.9], [2.91, 6.12, 22.03], [4.61, 13.75, 22.03], [2.07, 3.4, 22.53], [0.44, 11.03, 22.55], [2.92, 0.83, 22.88], [4.6, 8.47, 22.88], [2.06, 13.37, 23.44], [0.46, 5.75, 23.43], [3.69, 14.59, 23.52], [3.83, 6.97, 23.51], [1.26, 9.4, 23.63], [1.24, 1.77, 23.61], [2.92, 10.59, 23.81], [4.59, 2.95, 23.76], [0.23, 0.08, 24.4], [2.3, 7.73, 24.41], [2.96, 5.26, 24.68], [4.56, 12.88, 24.73], [3.65, 11.26, 25.33], [3.81, 3.59, 25.27], [0.22, 10.11, 25.32], [2.23, 2.49, 25.26], [4.78, 7.19, 25.36], [2.75, 14.82, 25.38], [1.38, 6.18, 25.57], [1.12, 13.85, 25.6], [2.04, 12.23, 26.12], [0.43, 4.59, 26.1], [4.76, 2.21, 26.45], [2.73, 9.86, 26.52], [2.19, 6.87, 27.01], [0.33, 14.52, 27.06], [3.63, 8.15, 26.58], [3.86, 0.51, 26.66], [1.45, 2.82, 27.19], [0.97, 10.4, 27.19], [2.84, 4.07, 27.15], [4.65, 11.69, 27.25], [2.31, 1.27, 27.63], [0.13, 8.84, 27.66], [2.66, 11.98, 38.84], [0.1, 13.5, 39.09], [4.67, 11.98, 36.63], [2.12, 13.51, 36.62], [1.6, 11.98, 34.33], [4.11, 13.51, 34.33], [3.58, 11.98, 32.02], [1.1, 13.48, 31.99], [0.52, 11.95, 29.66], [3.07, 13.5, 29.57], [2.66, 15.03, 38.84], [0.1, 1.3, 39.09], [4.67, 15.03, 36.63], [2.12, 1.3, 36.62], [1.6, 15.03, 34.33], [4.11, 1.3, 34.33], [3.59, 14.98, 32.03], [1.13, 1.28, 31.98], [0.55, 14.94, 29.72], [3.32, 1.34, 29.8], [2.66, 2.83, 38.84], [0.1, 4.35, 39.09], [4.67, 2.83, 36.63], [2.12, 4.35, 36.62], [1.6, 2.83, 34.33], [4.11, 4.35, 34.33], [3.59, 2.85, 32.07], [1.13, 4.36, 32.07], [0.64, 2.95, 29.75], [3.19, 4.39, 29.6], [2.66, 5.88, 38.84], [0.1, 7.4, 39.09], [4.67, 5.88, 36.63], [2.12, 7.4, 36.62], [1.6, 5.88, 34.33], [4.11, 7.4, 34.33], [3.57, 5.87, 32.04], [1.07, 7.43, 32.05], [0.58, 5.84, 29.84], [3.06, 7.36, 29.72], [2.66, 8.93, 38.84], [0.1, 10.45, 39.09], [4.67, 8.93, 36.63], [2.12, 10.46, 36.62], [1.6, 8.93, 34.33], [4.11, 10.46, 34.33], [3.54, 8.96, 32.04], [1.04, 10.47, 32.02], [0.46, 8.93, 29.8], [3.0, 10.47, 29.66]], "largest_force_eV_per_A": 0.074}, "run_times": ["structure search with the learned potential PET-MAD and D3 (194 atoms): 635 s on 16 vCPUs (AMD EPYC).", "r²SCAN+rVV10 potentials and edges of a bulk crystal in our DFT code (36 atoms): 7 s on 16 vCPUs (AMD EPYC).", "HSE06 band edges of a bulk crystal in our DFT code (36 atoms): 15 s on 60 vCPUs (AMD EPYC).", "r²SCAN+rVV10 relaxation of a slab in our DFT code, 3 runs (50 to 194 atoms): 154 to 2,297 s each on 16 vCPUs (AMD EPYC, Intel Xeon).", "r²SCAN+rVV10 single point of a slab in our DFT code, 3 runs (50 to 194 atoms): 55 to 784 s each on 16 vCPUs (AMD EPYC, Intel Xeon)."]}